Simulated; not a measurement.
{"formula": "FrBe4As3", "space_group": "P4/mmm", "property": "band gap", "method": {"name": "HSE06, without phonons or spin–orbit coupling, but for the values that name the coupling", "program": "dft", "known_error": "In our tests on 150 semiconductors to which it gave 1 to 4 eV, HSE06 missed the measured gap by 0.3 eV on average, and was up to about 1 eV too narrow in ionic ones."}, "notes": ["The change that spin–orbit coupling makes to the gap is from HSE06 made self-consistent with it.", "In our tests on 16 gaps under 4 eV, HSE06 with the coupling was 0.2 eV narrower than measured on average, and it can be 1 eV narrower in an ionic crystal.", "The remaining notes are on the crystal's structure and ground state.", "Nearly all the compounds of Fr from which the hull is built are copies of like elements' compounds, so a missing competing phase is likelier than usual."], "structure": {"cell": {"a": 3.822, "c": 10.551}, "sites": [["Fr", "1a", 0, 0, 0], ["Be", "4i", 0, 0.5, 0.3614], ["As", "1b", 0, 0, 0.5], ["As", "2h", 0.5, 0.5, 0.2473]], "relaxed_in": "r²SCAN", "starting_structure": "a guess, made by putting other elements into another crystal's structure, with its cell estimated from like compounds, by learned potentials and a fit to DFT's volumes"}, "values": {"band_gap_eV": 1.15, "gap_type": "indirect", "valence_top_at": "Γ", "conduction_bottom_at": "M", "least_direct_gap_eV": 1.32, "least_direct_gap_at": "Γ", "band_gap_with_spin_orbit_eV": 1.02, "least_direct_gap_with_spin_orbit_eV": 1.19}, "ground_state": {"method": "r²SCAN", "program": "dft", "energy_above_hull_meV_per_atom": 0, "band_gap_eV": 0.96, "band_gap_with_spin_orbit_eV": 0.84, "magnetic_order": "none"}, "run_times": {"this_property": ["HSE06 single point with band energies (8 atoms, 147 k-points, bands at 3 k-points): 10 s on 16 vCPUs (AMD EPYC).", "HSE06 single point (8 atoms, 36 k-points): 3 s on 16 vCPUs (AMD EPYC).", "HSE06+SOC single point (8 atoms, 36 k-points): 2.3 min on 16 vCPUs (Intel Xeon).", "Together these used 40 vCPU-minutes."]}}